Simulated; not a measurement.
{"series": "Adsorption of the hydrides of C, N, O and F on Si(100)-(2×1), with one Br on each dimer atom", "what_changes": "the element", "about": "These values are gathered from the members' own records, and the series may have further members that aren't given here. A pair of members is compared in the methods that have both. The methods disagree on it if two put it in opposite orders, each by more than any stated margin, and it's otherwise too close to tell if one is within that margin. Signs are counted likewise. A percentage is null where the mean size is within the margin. Agreement between methods doesn't show that they're right.", "quantities": [{"quantity": "adsorption energy, in eV", "methods_and_checks": ["Plane-wave PAW DFT, with one adsorbate in a periodic slab's cell. A learned potential proposed the poses, r²SCAN+rVV10 relaxed the best, and the other functionals took its lowest structure, which they relaxed again on metals and left as it was elsewhere, so another form may be lower in them. Each value is for the lowest structure found in which the adsorbate stays whole, counted from the clean slab and the free adsorbate, and is negative for binding. A member that reacted in every start, or in effect in its lowest structure, is missing. Reactions weren't searched for and no barrier was calculated, so a member with no remark on a lower product may be only metastable too. Members can also differ in their cell, as each one's coverage shows, and unlike surfaces in their slab's thickness and in how fully they're ended."], "members": [{"member": "CH4", "note": "0.8 per nm²; no bond to the surface; its class is unchecked against measurements", "r²SCAN+rVV10": -0.13, "rev-vdW-DF2": -0.1, "RPBE-D3": -0.13, "HSE06-D3": -0.13, "ωB97M-V": -0.14}, {"member": "NH3", "note": "0.8 per nm²; no bond to the surface; its class is unchecked against measurements", "r²SCAN+rVV10": -0.2, "rev-vdW-DF2": -0.16, "RPBE-D3": -0.18, "HSE06-D3": -0.18, "ωB97M-V": -0.19}, {"member": "H2O", "note": "0.8 per nm²; hydrogen-bonded, reaching below the outermost atoms; its class is unchecked against measurements", "r²SCAN+rVV10": -0.31, "rev-vdW-DF2": -0.23, "RPBE-D3": -0.13, "HSE06-D3": -0.24, "ωB97M-V": -0.36}, {"member": "HF", "note": "0.8 per nm²; hydrogen-bonded, reaching below the outermost atoms; its class is unchecked against measurements", "r²SCAN+rVV10": -0.25, "rev-vdW-DF2": -0.16, "RPBE-D3": -0.01, "HSE06-D3": -0.12, "ωB97M-V": -0.25}], "agreement": {"margin": 0.05, "all methods": {"on_each_member's_sign": {"agree": 3, "disagree": 0, "too_close_to_tell": 1}, "on_each_pair's_order": {"agree": 1, "disagree": 2, "too_close_to_tell": 3}}, "rev-vdW-DF2 against r²SCAN+rVV10": {"on_each_member's_sign": {"agree": 4, "disagree": 0}, "on_each_pair's_order": {"agree": 5, "disagree": 0, "too_close_to_tell": 1}, "mean_difference": 0.06, "mean_absolute_difference_as_percent_of_the_mean_size": 27.0, "mean_absolute_difference_in_changes_between_members_as_percent_of_their_mean_size": 37.3}, "RPBE-D3 against r²SCAN+rVV10": {"on_each_member's_sign": {"agree": 3, "disagree": 0, "too_close_to_tell": 1}, "on_each_pair's_order": {"agree": 1, "disagree": 1, "too_close_to_tell": 4}, "mean_difference": 0.11, "mean_absolute_difference_as_percent_of_the_mean_size": 49.4, "mean_absolute_difference_in_changes_between_members_as_percent_of_their_mean_size": 149.2}, "HSE06-D3 against r²SCAN+rVV10": {"on_each_member's_sign": {"agree": 4, "disagree": 0}, "on_each_pair's_order": {"agree": 3, "disagree": 0, "too_close_to_tell": 3}, "mean_difference": 0.055, "mean_absolute_difference_as_percent_of_the_mean_size": 24.7, "mean_absolute_difference_in_changes_between_members_as_percent_of_their_mean_size": 74.6}, "ωB97M-V against r²SCAN+rVV10": {"on_each_member's_sign": {"agree": 4, "disagree": 0}, "on_each_pair's_order": {"agree": 4, "disagree": 0, "too_close_to_tell": 2}, "mean_difference": -0.0125, "mean_absolute_difference_as_percent_of_the_mean_size": 7.9, "mean_absolute_difference_in_changes_between_members_as_percent_of_their_mean_size": 32.2}}}]}